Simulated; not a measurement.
{"title": "Ordered monolayers of R–PO(OH)₂ (R = undec-10-enyl) on bare Ag(111)", "method": "Plane-wave PAW DFT in VASP 6.6.1, at 0 K with no vibrations. rev-vdW-DF2 relaxed the structures, and r²SCAN+rVV10, optB88-vdW and BEEF-vdW are single points on those. The three vdW-DFs use VASP's recommended PAW datasets at 500 eV, and r²SCAN+rVV10 harder ones at 600 eV. The single points have real-space projectors, a dipole correction and on a metal a finer mesh of k-points than the relaxations. Smearing is Gaussian, of 0.15 eV on a metal and otherwise 0.03, and energies are extrapolated to none. At each density, rigid molecules with extended chains were packed from random starts, the learned potential PET-MAD-S with D3 relaxed and varied the best of those, and DFT relaxed the lowest few. The free molecule is the lowest of up to four conformers, with its chain extended. A second search on the potential began from the lowest arrangements of the heads and their protons that it had found with ethyl tails.", "known_errors": "This kind of calculation missed our marks against measured monolayers, each of which was compared at its measured density, or else at the one with the lowest energy per molecule. For 33 layers the change of work function was off by 0.5 to 0.6 eV (69 to 87%, by the functional), mostly too negative, which is about as poor as guessing one value. Only 8 of those were measured from a clean face, and there rev-vdW-DF2 was off by 0.4 eV (56%). The tilts of 22 were off by 23° (109%), mostly too large. The thicknesses of 13 were off by 18%, and the densities of 18 by 19%, both mostly too small. The energies are unchecked. A second, harder search of 55 random layers found a packing over 0.1 eV lower for 3 of them, by up to 0.3 eV (16%). It moved their changes of work function, which depend strongly on the packing, by about 0.14 eV (12%) on average, and by up to 1.6 eV. Finer k-points moved 16 layers' energies by at most 0.02 eV (0.3% on average). The layer is a perfect crystal with at most three molecules in its cell, on a flat face. So small a cell can space the heads unevenly, which overstates a layer's crowding. A real layer has disordered chains, domains and pinholes, and may rebuild the face, as thiolates do on Cu, Ag and Au by binding adatoms. The search started from the stated form of the head, with acidic protons free to move, so another form may be lower. No barrier to forming the layer, or to its falling apart, was calculated. The energies leave out the entropy that a gas loses on binding, and any solvent, so they don't by themselves say which density forms. ", "face": {"name": "bare Ag(111)", "made": "The slab was cut from the bulk crystal, with 4 atomic layers. The lowest 2 are held at the bulk's places. It keeps the lattice constants of r²SCAN+rVV10, and was relaxed again in each layer's own cell."}, "molecule": {"formula": "C₁₁H₂₃O₃P", "smiles": "OP(=O)(O)CCCCCCCCCC=C", "R": "undec-10-enyl"}, "equation": "R–PO(OH)₂ → RPO₃H* + ½ H₂", "notation": "* marks what is on the face, and a negative energy is downhill from the clean face and the gas. A tilt is from the face's normal, and the thickness runs from the clean face's highest atom to each molecule's highest, both other than H, and is averaged over the cell's molecules. The change of work function is that of the vacuum level over the face, against that under the slab.", "layers": [{"molecules_per_nm²": 4.63, "area_per_molecule_Å²": 21.6, "molecules_in_the_cell": 1, "k_points": "10×10", "energy_of_the_equation_per_molecule_eV": {"rev-vdW-DF2": -1.85, "r²SCAN+rVV10": -2.19, "optB88-vdW": -2.38, "BEEF-vdW": -1.23}, "energy_per_area_in_rev-vdW-DF2_eV_per_nm²": -8.6, "change_of_work_function_eV": {"rev-vdW-DF2": -0.43, "r²SCAN+rVV10": -0.35, "optB88-vdW": -0.43, "BEEF-vdW": -0.21}, "work_function_of_the_clean_slab_eV": {"rev-vdW-DF2": 4.77, "r²SCAN+rVV10": 4.53, "optB88-vdW": 4.8, "BEEF-vdW": 4.65}, "tilt_of_each_tail_degrees": [37], "thickness_Å": 14.4, "gauche_bonds_within_the_cell's_tails": 0, "each_molecule's_bonds_to_the_face_Å": ["O–Ag 2.26, O–Ag 2.40, O–Ag 2.54"], "packings_relaxed_with_the_potential": 218, "DFT's_other_packings_above_it_eV_per_molecule": [0.0, 0.04]}, {"molecules_per_nm²": 3.97, "area_per_molecule_Å²": 25.2, "molecules_in_the_cell": 2, "k_points": "4×9", "energy_of_the_equation_per_molecule_eV": {"rev-vdW-DF2": -1.93, "r²SCAN+rVV10": -2.22, "optB88-vdW": -2.43, "BEEF-vdW": -1.43}, "energy_per_area_in_rev-vdW-DF2_eV_per_nm²": -7.6, "change_of_work_function_eV": {"rev-vdW-DF2": -0.24, "r²SCAN+rVV10": -0.17, "optB88-vdW": -0.22, "BEEF-vdW": -0.04}, "work_function_of_the_clean_slab_eV": {"rev-vdW-DF2": 4.8, "r²SCAN+rVV10": 4.55, "optB88-vdW": 4.81, "BEEF-vdW": 4.67}, "tilt_of_each_tail_degrees": [43, 45], "thickness_Å": 13.1, "gauche_bonds_within_the_cell's_tails": 0, "each_molecule's_bonds_to_the_face_Å": ["O–Ag 2.32, O–Ag 2.37", "O–Ag 2.33, O–Ag 2.39, O–Ag 2.43, O–Ag 2.43"], "packings_relaxed_with_the_potential": 240, "DFT's_other_packings_above_it_eV_per_molecule": [0.04, 0.04, 0.05]}, {"molecules_per_nm²": 3.47, "area_per_molecule_Å²": 28.8, "molecules_in_the_cell": 1, "k_points": "7×8", "energy_of_the_equation_per_molecule_eV": {"rev-vdW-DF2": -1.88, "r²SCAN+rVV10": -2.17, "optB88-vdW": -2.38, "BEEF-vdW": -1.4}, "energy_per_area_in_rev-vdW-DF2_eV_per_nm²": -6.5, "change_of_work_function_eV": {"rev-vdW-DF2": -0.38, "r²SCAN+rVV10": -0.33, "optB88-vdW": -0.35, "BEEF-vdW": -0.19}, "work_function_of_the_clean_slab_eV": {"rev-vdW-DF2": 4.81, "r²SCAN+rVV10": 4.56, "optB88-vdW": 4.82, "BEEF-vdW": 4.68}, "tilt_of_each_tail_degrees": [53], "thickness_Å": 11.6, "gauche_bonds_within_the_cell's_tails": 0, "each_molecule's_bonds_to_the_face_Å": ["O–Ag 2.34, O–Ag 2.35, O–Ag 2.52"], "packings_relaxed_with_the_potential": 236, "DFT's_other_packings_above_it_eV_per_molecule": [0.05, 0.13]}], "between_the_densities": {"molecules_per_nm²_with_the_lowest_energy_per_molecule": {"rev-vdW-DF2": 3.97, "r²SCAN+rVV10": 3.97, "optB88-vdW": 3.97, "BEEF-vdW": 3.97}, "one_density_is_within_0.05_eV_of_the_lowest_in_every_method": true, "energy_of_each_added_molecule_eV": {"from 3.47 to 3.97 per nm²": {"rev-vdW-DF2": -2.2, "r²SCAN+rVV10": -2.6, "optB88-vdW": -2.8, "BEEF-vdW": -1.7}, "from 3.97 to 4.63 per nm²": {"rev-vdW-DF2": -1.4, "r²SCAN+rVV10": -2.0, "optB88-vdW": -2.1, "BEEF-vdW": 0.0}}, "note": "An added molecule's energy is a small difference between two layers, which magnifies their errors several times."}, "structure_of_one_layer": {"molecules_per_nm²": 4.63, "cell_Å": [[-4.324, 2.496, 0.0], [0.0, -4.993, 0.0], [0.0, 0.0, 42.0]], "atoms_Å": ["Ag -1.44 -0.83 1.00 held", "Ag 0.00 -1.66 3.35 held", "Ag -2.89 0.02 5.75", "Ag -1.39 -0.80 8.00", "Ag -2.88 1.66 1.00 held", "Ag -1.44 0.83 3.35 held", "Ag 0.01 0.01 5.73", "Ag -2.87 1.66 8.14", "Ag 0.00 -3.33 1.00 held", "Ag -2.88 -1.66 3.35 held", "Ag -1.44 -2.51 5.72", "Ag -0.01 -3.32 8.09", "O -4.40 -1.35 10.43", "P -2.96 -1.15 10.86", "O -1.93 -1.82 9.94", "O -2.64 0.43 10.89", "C -2.72 -1.73 12.55", "C -1.34 -1.38 13.13", "C -1.12 -2.02 14.50", "C 0.21 -1.64 15.15", "C 0.43 -2.30 16.51", "C 1.75 -1.92 17.17", "C 1.95 -2.58 18.53", "C 3.25 -2.17 19.22", "C 3.41 -2.81 20.61", "C 4.67 -2.39 21.31", "C 4.71 -1.71 22.46", "H -1.67 0.68 10.78", "H -2.87 -2.82 12.51", "H -3.53 -1.31 13.17", "H -0.56 -1.71 12.42", "H -1.25 -0.28 13.21", "H -1.95 -1.74 15.18", "H -1.17 -3.12 14.40", "H 1.05 -1.90 14.47", "H 0.26 -0.54 15.26", "H -0.41 -2.03 17.18", "H 0.38 -3.40 16.39", "H 1.79 -0.82 17.29", "H 2.59 -2.18 16.50", "H 1.10 -2.33 19.19", "H 1.92 -3.68 18.42", "H 3.29 -1.07 19.32", "H 4.12 -2.45 18.59", "H 3.40 -3.91 20.50", "H 2.53 -2.54 21.23", "H 5.61 -2.67 20.82", "H 3.80 -1.41 22.98", "H 5.66 -1.42 22.92"]}, "run_times": ["rev-vdW-DF2 relaxation of a molecule in VASP, with the learned potential PET-MAD-S choosing the steps, 3 runs (38 atoms): 414 to 546 s each on 32 vCPUs (AMD EPYC, Intel Xeon).", "single points of a molecule in VASP, in rev-vdW-DF2, optB88-vdW, BEEF-vdW (38 atoms): 464 s on 32 vCPUs (AMD EPYC).", "single points of a molecule in VASP, in r²SCAN+rVV10 (38 atoms): 563 s on 32 vCPUs (AMD EPYC).", "rev-vdW-DF2 relaxation of a molecule in VASP, with the learned potential PET-MAD-S choosing the steps (2 atoms): 160 s on 8 vCPUs (AMD EPYC).", "single points of a molecule in VASP, in rev-vdW-DF2, optB88-vdW, BEEF-vdW (2 atoms): 206 s on 8 vCPUs (AMD EPYC).", "single points of a molecule in VASP, in r²SCAN+rVV10 (2 atoms): 183 s on 8 vCPUs (AMD EPYC).", "search over packings with the learned potential PET-MAD-S and D3, 12 runs (24 to 53 atoms): 135 to 374 s each on 16 vCPUs (AMD EPYC, Intel Xeon).", "rev-vdW-DF2 relaxation in VASP, with the learned potential PET-MAD-S choosing the steps, 9 runs (12 to 49 atoms): 295 to 2,613 s each on 16 vCPUs (AMD EPYC, Intel Xeon).", "single points in VASP, in rev-vdW-DF2, optB88-vdW, BEEF-vdW, 4 runs (12 to 49 atoms): 939 to 2,211 s each on 16 vCPUs (AMD EPYC).", "single points in VASP, in r²SCAN+rVV10, 6 runs (12 to 102 atoms): 882 to 4,313 s each on 32 vCPUs (AMD EPYC, Intel Xeon).", "single points in VASP, in rev-vdW-DF2, with spin (49 atoms): 818 s on 16 vCPUs (AMD EPYC).", "search over packings with the learned potential PET-MAD-S and D3, 6 runs (52 to 102 atoms): 248 to 1,325 s each on 32 vCPUs (AMD EPYC, Intel Xeon).", "rev-vdW-DF2 relaxation in VASP, with the learned potential PET-MAD-S choosing the steps, 7 runs (53 to 102 atoms): 718 to 2,932 s each on 32 vCPUs (AMD EPYC, Intel Xeon).", "single points in VASP, in rev-vdW-DF2, optB88-vdW, BEEF-vdW, 2 runs (53 to 102 atoms): 1,253 to 2,659 s each on 32 vCPUs (AMD EPYC).", "single points in VASP, in rev-vdW-DF2, with spin, 2 runs (53 to 102 atoms): 376 to 898 s each on 32 vCPUs (AMD EPYC)."]}